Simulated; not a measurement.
{"formula": "AgBi3Se5", "space_group": "C2/m", "property": "band gap", "method": {"name": "HSE06, without phonons or spin–orbit coupling, but for the values that name the coupling", "program": "dft", "known_error": "In our tests on 56 compounds of Tl, Pb or Bi, HSE06 without spin–orbit coupling missed the measured gap by 0.5 eV on average, and was usually too wide."}, "notes": ["HSE06's band edges were sought on its k-mesh, at points where the ground state's bands lie at or near their edges, and where its own levels pointed to a narrower gap. So a place that symmetry doesn't fix is usually taken from those bands, and is only rough.", "The change that spin–orbit coupling makes to the gap is from HSE06 made self-consistent with it.", "The gap with the coupling is the one to compare with measurement.", "In our tests on 16 gaps under 4 eV, HSE06 with the coupling was 0.2 eV narrower than measured on average, and it can be 1 eV narrower in an ionic crystal.", "Coordinates of k are in the reciprocal axes of the conventional cell.", "The remaining notes are on the crystal's structure and ground state.", "The ground state's band edges weren't searched for again with spin–orbit coupling, so its gap with that may be too wide. The ground state's two gaps alone don't show whether spin–orbit coupling has inverted the bands."], "caution": "Some of these results are doubtful; see the notes after them.", "structure": {"cell": {"a": 13.796, "b": 4.157, "c": 17.242, "beta": 94.49}, "sites": [["Ag", "2a", 0, 0, 0], ["Ag", "2d", 0, 0.5, 0.5], ["Bi", "4i", 0.0262, 0, 0.2835], ["Bi", "4i", 0.2407, 0, 0.6082], ["Bi", "4i", 0.2788, 0, 0.107], ["Se", "4i", 0.0738, 0, 0.8627], ["Se", "4i", 0.1359, 0, 0.4463], ["Se", "4i", 0.3408, 0, 0.7587], ["Se", "4i", 0.354, 0, 0.9651], ["Se", "4i", 0.4063, 0, 0.3569]], "relaxed_in": "r²SCAN+rVV10", "starting_structure": "a guess, made by putting other elements into another crystal's structure, and relaxing or resizing it with learned potentials"}, "values": {"band_gap_eV": 0.75, "gap_type": "indirect", "valence_top_at": "zone-boundary point k = (1, 0, 0)", "conduction_bottom_at": "near k = (0.93, 0, −0.5)", "least_direct_gap_eV": 0.82, "least_direct_gap_at": "near k = (0.93, 0, 0.33)", "band_gap_with_spin_orbit_eV": 0.28, "gap_type_with_spin_orbit": "indirect, but nearly direct", "least_direct_gap_with_spin_orbit_eV": 0.3}, "ground_state": {"method": "r²SCAN+rVV10", "program": "dft", "energy_above_hull_meV_per_atom": 4, "band_gap_eV": 0.48, "band_gap_with_spin_orbit_eV": 0.15, "magnetic_order": "none"}, "notes_on_the_results": {"notes": ["At their nearest, the two edges' k-points lie 0.18 Å⁻¹ apart.", "In so narrow a gap the coupling may have inverted the bands, which this calculation doesn't check."]}, "run_times": {"this_property": ["HSE06 single point with band energies (18 atoms, 40 k-points, bands at 6 k-points): 50 s on 32 vCPUs (AMD EPYC).", "HSE06 single point with band energies, 2 runs (18 atoms): 49 s (20 k-points, bands at 6 k-points) and 52 s (15 k-points, bands at 8 k-points) on 16 vCPUs (AMD EPYC).", "HSE06 single point (18 atoms, 40 k-points): 38 s on 32 vCPUs (AMD EPYC).", "HSE06 single point, 2 runs (18 atoms): 26 s (15 k-points) and 33 s (20 k-points) on 16 vCPUs (AMD EPYC).", "HSE06+SOC single point with band energies, 7 runs (18 atoms, 20 k-points): from 4.7 min (bands at 2 k-points) to 7.2 min (bands at 10 k-points) on 32 vCPUs (AMD EPYC), summing to 42 min.", "Together these used 24 vCPU-hours."]}}